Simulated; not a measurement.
{"reaction": "RhH(CO)4 + In(CH3)3 → Rh(CH3)(CO)4 + InH(CH3)2", "what": "Exchange of ligands in the gas: H on Rh changes places with CH3 on the In of In(CH3)3.", "about": "One reaction of two uncharged molecules in the gas. The first is a precursor for atomic layer or chemical vapour deposition, a fragment of one or the product of its earlier exchanges, and the other a co-reactant, etchant, by-product or radical that it may meet. Such reactions run where doses overlap, and are only analogues of those on a surface. The reaction was listed by rule, so the same pair may react faster in another way, and its molecules may never have been made. Each is taken as a monomer, though some, such as BH3 and many of Al's, dimerise. Formulas show which atoms are joined, and no multiple bonds.", "method": {"program": "PySCF 2.15.1, in Gaussian basis sets with density fitting. Elements beyond Kr have scalar-relativistic core potentials, and lighter ones no relativity.", "search": "The learned potential OrbMol-v2 searched each molecule's shapes, conformers and spins. It sought the path from random guesses with the bonds half made, and by drawing the free molecules together, and followed each saddle down on both sides. Isomers of one complex are taken to interconvert freely.", "structures": "The lowest few forms of each molecule and the lowest path's saddles were relaxed in ωB97X-D3(BJ), in def2-TZVP with def2-SVP on C and H. So were that path's intermediates, and the reactants' complex and the deepest one where the potential binds them by over 34 kJ/mol, in one whole spin. That functional also gave the harmonic vibrations (by finite differences), the dipoles, the Mayer bond orders and the Hirshfeld charges, whose free atoms are spherical, spin-restricted Hartree–Fock ones.", "energies": "Single points on those structures in def2-TZVPD, with no counterpoise correction. ωB97M-V is the main method, and each molecule has the spin that is lowest in it. Open shells are unrestricted, and so is a singlet saddle, pair's complex or molecule with a partly filled d shell, where ωB97X-D3(BJ) finds that lower. Those states were tested for stability only in that functional, from which the others start. The d⁰ molecules of Cr, Ru and Os were tested too, unless a doubt says otherwise, but are taken as open shells only where all four functionals prefer that by 8 kJ/mol or more, since exact exchange favours it. Other singlet molecules are restricted and untested. r²SCAN has no exact exchange, and usually puts barriers too low. Spin–orbit coupling is left out, but for the levels of free O, OH and halogen atoms, which are from separate first-order PBE0 runs in our DFT code.", "CCSD(T)": "On restricted Hartree–Fock orbitals with a frozen core, in def2-TZVPP, plus MP2's change on going to def2-QZVPP. It isn't extrapolated to a complete basis. Transition metals' outer s and p shells, and the d shells of Ga to Br and In to I, are correlated in these valence bases with no counterpoise correction, which overbinds their saddles and complexes (by up to 26 kJ/mol, or 39%, in a few tests in MP2).", "thermal_terms": "Ideal gases at 1 bar, of rigid rotors with unscaled harmonic vibrations, each in one conformer. The entropy of modes under about 100 cm⁻¹ is damped by Grimme's formula. All the methods share these terms.", "rates": "Transition-state theory from the free reactants over each saddle, with Eckart's tunnelling. That is in series with their meeting, as hard spheres 5 Å across, and with the products' parting, by detailed balance with such a meeting (or for a single product, with its falling apart at kT/h). They're forward rates, in the limit of high pressure, with any complex in a steady state. An error of 10 kJ/mol changes one eightfold at 300 °C. The shared entropies' error can be tenfold too, and isn't in the spread."}, "known_errors": ["Against measurements on small molecules, ωB97M-V missed three of our five marks. Its reaction enthalpies are off by 7 kJ/mol on average (8%) in 27 cases with no transition metal, which passed, and by 20 (24%) in 14 with one, which missed. Its 16 rates of abstraction are off threefold on average, which passed. Its 12 other rates are off twentyfold, and their changes between like cases by 106%, which missed. The worst are its only two of transition metals: Ti(NMe2)4 with NH3 is ten million times too slow, for no known reason, and Fe(CO)4 with H2, which changes spin, 20,000 times too fast. Its 20 activation energies are off by 7 kJ/mol (42%), which missed. In that order CCSD(T), which lacks that Ti case, is off by 6%, 16%, elevenfold, eightfold and 21%. Four more cases have no calculated rate. Nearly all the rates are of silanes and germanes, and none is of Mo, W, Ru, Rh or Ir, nor of an exchange between centres, a silylation, an addition to an oxo or a transfer of O.", "In 47 random cases with a rate, most of them small, a separate search from other random starts gave one over ten times higher in 1 (2%), by 300,000 times, and over ten times lower in 2.", "DFT refines only the potential's lowest saddle for a stage, unless that fails. "], "molecules": {"RhH(CO)4": {"spin": "singlet", "reacting_bonds": ["Rh–H 1.58 Å, order 0.78"], "charges_e": ["Rh +0.16"], "dipole_D": 0.74, "symmetry_number": 3}, "In(CH3)3": {"spin": "singlet", "reacting_bonds": ["In–C 2.15 Å, order 1.03"], "charges_e": ["In +0.60"], "dipole_D": 0.01, "symmetry_number": 6}, "Rh(CH3)(CO)4": {"spin": "singlet", "reacting_bonds": ["Rh–C 2.13 Å, order 0.88"], "charges_e": ["Rh +0.21"], "dipole_D": 0.46, "symmetry_number": 3}, "InH(CH3)2": {"spin": "singlet", "reacting_bonds": ["In–H 1.74 Å, order 0.93"], "charges_e": ["In +0.55"], "dipole_D": 0.66, "symmetry_number": 2}}, "reaction_enthalpy_at_298_K_kJ_mol": {"ωB97M-V": 51.8, "PW6B95-D3(BJ)": 48.9, "PBE0-D3(BJ)": 50.5, "r²SCAN-D4": 46.6, "CCSD(T)": 51.0, "range": "5.2 kJ/mol, 10% of their mean size", "signs": "agree"}, "of_which_zero_point_kJ_mol": 0.3, "reaction_entropy_at_298_K_J_mol_K": -16.3, "ωB97M-V_reaction_free_energy_at_1_bar_kJ_mol": {"100 °C": 57.5, "200 °C": 58.5, "300 °C": 59.5, "400 °C": 60.3}, "paths": [{"whole_spin": "singlet", "tries": 216, "path": "The lowest found. A lower one may exist.", "another_search": "Those tries were in two searches, of which the other found no path.", "stages": [{"saddle_between": "the reactants' complex and the products' complex, by descents on the potential, whose saddle is like this one", "imaginary_mode_cm-1": "152i", "enthalpy_over_the_free_reactants_at_298_K_kJ_mol": {"ωB97M-V": 163.3, "PW6B95-D3(BJ)": 154.6, "PBE0-D3(BJ)": 166.6, "r²SCAN-D4": 165.4, "range": "12.0 kJ/mol, 7% of their mean size", "signs": "agree"}, "of_which_zero_point_kJ_mol": 0.4, "entropy_at_298_K_J_mol_K": -195.9, "parting": ["Rh–H 2.77 Å, order 0.17", "In–C 2.32 Å, order 0.63"], "forming": ["Rh–C 2.82 Å, order 0.27", "In–H 1.81 Å, order 0.60"], "charge_on_the_first_reactants_atoms_e": 0.4, "structure_Å": "Rh 0.00 0.00 0.00; C -1.59 -1.07 0.41; O -2.51 -1.67 0.67; C -0.43 -0.05 -1.90; O -0.66 -0.10 -3.00; C 0.45 -0.01 1.90; O 0.73 0.03 3.00; C 0.91 1.72 -0.22; O 1.41 2.73 -0.36; H 0.66 -2.32 1.36; In 1.40 -2.59 -0.27; C 2.51 -0.72 -1.08; H 3.26 -1.38 -1.54; H 2.19 -0.04 -1.89; H 3.04 -0.13 -0.32; C -0.06 -3.30 -1.75; H -0.08 -4.40 -1.75; H -1.09 -2.96 -1.59; H 0.24 -2.99 -2.77; C 3.14 -3.84 0.03; H 3.64 -4.03 -0.94; H 2.87 -4.81 0.47; H 3.86 -3.35 0.70"}]}], "rates": {"°C": [100, 200, 300, 400], "log10_rate_constant_cm3_per_molecule_and_s": {"ωB97M-V": [-39.5, -34.5, -31.1, -28.7], "PW6B95-D3(BJ)": [-38.3, -33.5, -30.3, -28.1], "PBE0-D3(BJ)": [-40.0, -34.8, -31.4, -29.0], "r²SCAN-D4": [-39.8, -34.7, -31.3, -28.9], "range": [1.7, 1.3, 1.1, 0.9]}, "ωB97M-V_log10_chance_per_collision": [-29.9, -24.9, -21.6, -19.2], "ωB97M-V_limited_at_300_°C_by": "a saddle", "ωB97M-V_tunnelling_factor_at_the_highest_saddle": [1.0, 1.0, 1.0, 1.0]}, "doubts": ["Some of these results are doubtful; see the notes after them."], "notes_on_the_results": {"doubts": ["Only one of the two searches found the lowest saddle, and it found no other near it. So this pair's saddles are easily missed, and a far lower one may exist."]}, "run_times": ["search over shapes, conformers and spins, with the learned potential OrbMol-v2, 4 runs (10 to 13 atoms): 17 to 55 s each on 4 vCPUs (AMD EPYC, Intel Xeon).", "ωB97X-D3(BJ) relaxations and vibrations, and single points in four functionals, in PySCF, 2 runs (10 to 13 atoms): 770 to 953 s each on 8 vCPUs (AMD EPYC).", "ωB97X-D3(BJ) relaxations and vibrations, and single points in four functionals, in PySCF, 2 runs (10 to 13 atoms): 175 to 356 s each on 4 vCPUs (AMD EPYC).", "search for a reaction's path, with the learned potential OrbMol-v2, 2 runs (23 atoms): 848 to 1,041 s each on 16 vCPUs (AMD EPYC, Intel Xeon).", "ωB97X-D3(BJ) saddle search and vibrations, and single points in four functionals, in PySCF (23 atoms): 5,083 s on 16 vCPUs (AMD EPYC).", "CCSD(T) in a triple-zeta basis, and MP2 in that and a quadruple-zeta one, in PySCF (10 atoms): 1,965 s on 16 vCPUs (AMD EPYC).", "CCSD(T) in a triple-zeta basis, and MP2 in that and a quadruple-zeta one, in PySCF, 2 runs (10 to 13 atoms): 217 to 517 s each on 8 vCPUs (AMD EPYC).", "CCSD(T) in a triple-zeta basis, and MP2 in that and a quadruple-zeta one, in PySCF (13 atoms): 3,852 s on 32 vCPUs (AMD EPYC)."]}